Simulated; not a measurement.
{"material": "amorphous Ge₂₅Si₆Se₆₉", "family": "chalcogenide glasses", "design": {"Ge": 25, "As": 0, "Sb": 0, "Si": 6, "Ga": 0, "chalcogens": {"Se": 100}}, "nominal_atomic_percent": {"Ge": 25, "Si": 6, "Se": 69.0}, "method": "One small cell of this glass, which a learned potential quenched from the melt. r²SCAN-D3 in the DFT code relaxed the atoms without spin, in a cell whose volume the potential had set, and HSE06 was run on the result. A gap lies between a cell's highest filled and lowest empty levels at Γ. The gap without tail states leaves about four orbitals per hundred atoms out of each band. The formation energy is from the elements' crystals, with no correction. The quench is many orders of magnitude faster than any real melt's, and the glass has no hydrogen or pores, so a deposited film may be denser or lighter. This composition may crystallise or unmix when it is really melted. In tests r²SCAN-D3 lowered the potential's resting cells by 20 to 75 meV/atom, so the potential's structures are approximate.", "check_against_measurements": "None of these values has been checked against measurements.", "atoms_in_the_cell": {"Ge": 20, "Se": 55, "Si": 5}, "shows_crystalline_order": false, "formation_energy_ev_per_atom": -0.227, "r2scan_gap_ev": 1.108, "r2scan_gap_without_tail_states_ev": 1.959, "hse06_gap_ev": 1.688, "hse06_gap_without_tail_states_ev": 2.58, "relaxation": {"converged": true, "steps": 14, "energy_change_ev": -1.165, "largest_force_left_ev_per_angstrom": 0.045}, "structure_from_the_learned_potential": {"cubic_cell_side_angstrom": 13.833, "positions_angstrom": {"Ge": [[7.017, 2.661, 13.821], [12.178, 3.398, 10.859], [10.805, 1.84, 4.611], [2.129, 4.271, 2.135], [5.615, 10.586, 9.845], [12.862, 10.568, 12.667], [1.963, 13.283, 5.491], [4.501, 5.438, 9.133], [1.711, 4.823, 10.381], [1.526, 9.285, 0.238], [2.043, 11.493, 8.464], [11.427, 13.743, 11.063], [4.26, 1.56, 0.692], [0.003, 2.57, 4.64], [4.712, 11.72, 3.319], [9.295, 5.253, 5.028], [13.573, 10.367, 6.24], [8.591, 12.059, 9.29], [8.866, 7.931, 2.754], [4.011, 8.301, 1.853]], "Se": [[9.321, 9.621, 4.362], [11.612, 9.549, 7.311], [5.814, 12.178, 1.232], [1.597, 5.454, 0.093], [9.827, 10.386, 10.41], [8.062, 13.287, 3.769], [6.138, 2.003, 2.073], [4.037, 13.099, 0.035], [1.728, 9.46, 7.083], [6.005, 10.072, 7.547], [5.084, 6.192, 1.442], [3.011, 3.631, 8.779], [7.521, 6.416, 3.984], [2.085, 1.845, 5.52], [6.635, 12.626, 10.491], [13.047, 9.533, 4.081], [8.643, 1.169, 12.944], [0.018, 8.399, 12.459], [3.324, 10.633, 10.427], [4.094, 5.08, 3.25], [7.959, 11.292, 7.127], [3.092, 6.766, 10.508], [10.119, 13.781, 8.904], [6.592, 4.897, 10.126], [11.398, 6.412, 5.237], [7.739, 8.801, 0.849], [9.866, 3.63, 10.334], [10.706, 10.656, 13.749], [9.474, 3.422, 3.451], [12.609, 1.121, 3.206], [8.849, 7.561, 8.353], [4.986, 2.808, 12.62], [8.632, 4.232, 7.105], [13.147, 1.433, 10.064], [0.341, 4.723, 3.641], [10.809, 7.221, 1.588], [1.682, 8.045, 2.266], [6.413, 8.714, 11.165], [2.125, 1.94, 1.666], [5.103, 9.376, 3.716], [9.899, 7.289, 11.856], [0.559, 11.437, 0.447], [3.84, 9.338, 13.549], [5.379, 6.355, 7.134], [9.475, 0.062, 5.569], [2.358, 12.214, 3.376], [12.145, 2.844, 6.298], [13.267, 5.298, 9.886], [3.641, 12.739, 7.065], [13.599, 12.751, 6.363], [11.854, 3.327, 13.239], [5.971, 13.084, 4.862], [1.626, 3.618, 12.441], [8.307, 4.618, 13.726], [12.999, 11.773, 10.63]], "Si": [[7.347, 5.828, 8.176], [9.677, 3.177, 12.568], [11.239, 8.707, 5.22], [9.836, 8.524, 13.797], [8.551, 8.512, 10.437]]}}, "structure_relaxed_by_dft": {"cubic_cell_side_angstrom": 13.833, "positions_angstrom": {"Ge": [[6.932, 2.903, 13.759], [12.175, 3.438, 10.777], [10.753, 1.685, 4.517], [1.977, 4.307, 2.234], [5.67, 10.537, 9.949], [13.296, 10.483, 12.282], [1.759, 13.152, 5.853], [4.373, 5.405, 9.255], [1.627, 4.826, 10.574], [1.847, 9.458, 0.084], [1.881, 11.11, 8.977], [11.842, 13.639, 10.92], [4.254, 1.796, 0.755], [13.73, 2.409, 4.694], [4.716, 11.803, 3.513], [9.137, 5.158, 4.85], [13.507, 10.112, 6.361], [8.6, 12.16, 9.358], [9.137, 7.992, 2.575], [4.188, 8.495, 1.89]], "Se": [[9.447, 9.521, 4.356], [11.45, 9.488, 7.347], [5.698, 12.299, 1.359], [1.25, 5.403, 0.231], [9.788, 10.324, 10.222], [7.831, 13.41, 3.611], [6.128, 2.316, 2.08], [4.05, 13.321, 0.11], [1.579, 9.288, 7.504], [6.237, 10.088, 7.678], [4.931, 6.287, 1.451], [2.83, 3.645, 8.887], [7.661, 6.328, 3.428], [1.928, 1.67, 5.662], [6.669, 12.526, 10.729], [13.224, 8.918, 4.35], [8.481, 1.35, 12.842], [0.404, 8.321, 12.389], [3.376, 10.635, 10.739], [3.865, 5.332, 3.286], [7.648, 11.905, 7.211], [3.088, 6.694, 10.774], [10.201, 0.03, 9.103], [6.525, 4.672, 9.949], [11.249, 6.174, 5.272], [8.153, 9.162, 0.757], [9.898, 3.686, 10.159], [11.199, 10.668, 13.413], [9.472, 3.306, 3.363], [12.609, 1.064, 3.112], [8.904, 7.267, 8.338], [4.82, 3.088, 12.677], [7.983, 4.164, 6.676], [13.295, 1.553, 9.916], [0.38, 4.621, 3.972], [11.092, 7.277, 1.419], [1.837, 8.42, 2.214], [6.449, 8.547, 11.114], [2.146, 1.991, 1.79], [5.411, 9.483, 3.697], [10.008, 7.295, 11.74], [0.945, 11.648, 13.708], [4.179, 9.519, 13.578], [5.154, 6.667, 7.392], [9.635, 13.453, 5.1], [2.354, 11.923, 3.863], [12.014, 2.535, 6.338], [13.25, 5.391, 9.935], [2.957, 12.917, 7.907], [13.352, 12.48, 6.236], [11.756, 3.312, 13.118], [5.782, 13.423, 4.879], [1.411, 3.542, 12.584], [8.256, 4.825, 13.504], [13.402, 11.448, 9.999]], "Si": [[7.177, 5.802, 8.079], [9.595, 3.311, 12.4], [11.194, 8.466, 5.318], [10.161, 8.608, 13.613], [8.573, 8.431, 10.306]]}}, "run_times": ["a learned potential's quench at 0.5 K/ps in LAMMPS, 4 melts to a run, 4 runs (400 atoms): 5,611 to 8,355 s each on 4 vCPUs (AMD EPYC).", "a learned potential's quench of 6 small cells in LAMMPS (80 atoms): 217 s on 4 vCPUs (AMD EPYC).", "r²SCAN-D3 relaxation, 6 runs (79 to 81 atoms): 85 to 638 s each on 16 vCPUs (AMD EPYC, Intel Xeon).", "r²SCAN-D3 single point, 6 runs (79 to 81 atoms): 10 to 27 s each on 16 vCPUs (AMD EPYC, Intel Xeon).", "HSE06 single point, 6 runs (79 to 81 atoms): 30 to 48 s each on 16 vCPUs (AMD EPYC, Intel Xeon)."]}